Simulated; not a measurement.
{"property": "nucleation of a metal on a surface: a small cluster, flat against heaped", "metal": "In", "atoms": 2, "substrate": "monolayer 1T-PtSe₂", "series": ["In clusters on monolayer 1T-PtSe₂, by the number of atoms", "Clusters of 2 atoms on monolayer 1T-PtSe₂, by the metal", "Clusters of 2 In atoms, by the substrate"], "slab": "It's one free-standing layer. Its cell has 48 atoms.", "method": "Plane-wave PAW DFT in our DFT code, with a dipole correction, a 2×2 k-mesh and 0.03 eV of Gaussian smearing, from which the energies are extrapolated to none. r²SCAN+rVV10 (cutoff 570 eV) chose the structures. PBEsol (420 eV) and rev-vdW-DF2 (420 eV) relaxed those again wherever they give a value, with no wider search. Each of these has its own lattice constant. HSE06+D3(BJ) (420 eV) gives single points on r²SCAN+rVV10's structures. In our DFT code each final energy had a search for lower electronic states with collinear spins, which doesn't try every magnetic order. There is no spin–orbit, zero-point or thermal term, and no vibrations were calculated. The free atom is in each method's lowest state, which needn't be the real atom's.", "search": "The learned potentials PET-MAD-S v1.6.0 and PET-OMat-S v1.0.0 (with D3) and a third one relaxed 382 random, grown and altered starts, and any that split or came within 4.3 Å of its periodic image was dropped. r²SCAN+rVV10 at 450 eV on a 1×1 k-mesh shifted off Γ began to relax 7 of their low structures, and went on with 5, of which 2 had the full settings. A potential also chose some of the relaxations' steps, but every structure here ends on DFT's own forces (at most 0.06 eV/Å, or 0.08 in the other relaxed methods).", "definitions": "A cluster is heaped if an atom sits on top of others, or stands over 1.2 Å above one and clearly further from the slab, so an upright one counts. Any other is called flat, and can be tilted, puckered or even three-dimensional. Either may be a saddle. One under which a bond of the slab has parted counts apart, as reacted. Reactions, alloying and defects weren't searched for. But for their difference, the energies are of the lower of flat and heaped, and a positive binding is a gain.", "known_errors": "This method missed our own marks against measurements. In r²SCAN+rVV10, dimers' binding on metals had a median error of 47% (0.09 eV; always guessing the measured median gives 34%), too strong in 6 of 14, with the right sign in 10 of 11 changes over 0.1 eV. Lone atoms' binding, nearly all on metals, had a median error of 26% (0.53 eV; always guessing the measured median gives 15%), too strong in 21 of 26, with the right sign in 48 of 62 changes over 0.1 eV. Whether the flat cluster of six is the lower gave the observed wetting in 50 of 59 pairs, and wrongly said 'wets' in 9 and 'does not wet' in 0, while guessing that metals alone are wetted gets 50. No nitride, silica or passivated face was among these. A search of twice the effort from another seed, on 25 random pairs of this sort, ended over 0.1 eV lower for 8 of 129 structures and as much higher for 1 (by at most 1.2 eV, or 11% of that one's binding against free atoms). It found 6 forms that the first hadn't, and missed 3. With a denser mesh (and a metal one layer thicker) or a wider sheet, the binding per atom of 12 clusters of four against free atoms moved by at most 0.09 eV (2%). Heaped less flat moved by at most 0.11 eV (10% of its mean size), but for one case whose new search missed the lowest heap, by 2.0 eV.", "doubts": ["Some of these results are doubtful; see the notes after them."], "energies_eV": {"binding per atom, against lone adatoms": {"r²SCAN+rVV10": 0.01, "PBEsol": 0.02, "rev-vdW-DF2": -0.02, "HSE06+D3(BJ)": 0.02}, "binding of the last atom, against a lone adatom": {"r²SCAN+rVV10": 0.02, "PBEsol": 0.03, "rev-vdW-DF2": -0.03, "HSE06+D3(BJ)": 0.05}, "binding per atom, against free atoms": {"r²SCAN+rVV10": 1.83, "PBEsol": 1.91, "rev-vdW-DF2": 1.8, "HSE06+D3(BJ)": 1.85}}, "agreement_on_the_sign": {"binding per atom, against lone adatoms": "too close to tell, as a value is within 0.04 eV of zero"}, "forms_not_found": {"heaped": "Of the heaped structures that r²SCAN+rVV10 followed, 2 became flat."}, "structures_in_r²SCAN+rVV10": {"surface_cell_ang": [[14.74, 0.0], [7.37, 12.76]], "flat": {"shape": "a line", "raised_atoms": 0, "distances_between_neighbours_ang": [3.46], "each_atom's_nearest_in_the_slab_ang": ["Se 2.92, Se 2.99, Se 3.12", "Se 2.93, Se 2.99, Se 3.11"], "heights_over_the_clean_slab's_highest_atom_but_H_ang": [2.15, 2.15], "largest_move_of_a_slab_atom_but_H_ang": 0.07, "bader_charge_e": 1.05, "atoms'_Hirshfeld_moments_muB": [0.1, 0.1], "moment_of_the_cell_muB": 1.3, "work_function_eV": 4.01, "binding_within_the_cluster_lifted_off_and_frozen_eV": 1.25, "binding_of_that_frozen_cluster_to_the_slab_eV": 2.41, "distance_to_its_periodic_image_ang": 11.3, "atoms_from_its_middle_ang": ["In -0.87 -1.50 0.00", "In 0.87 1.50 0.00"], "nearest_slab_atoms_ang": ["Se -2.66 -0.59 -2.13", "Se -0.82 2.60 -2.13", "Se 1.07 -0.61 -2.10", "Se 2.88 2.60 -2.10", "Se -0.81 -3.80 -2.10"]}}, "states_in_HSE06+D3(BJ)": {"flat": {"moment_of_the_cell_muB": 1.5, "work_function_eV": 3.8}, "clean slab": {"band_edges_from_the_vacuum_on_a_3x3_mesh_through_Gamma_eV": [-6.08, -4.12]}}, "lone_adatom": {"binding_against_the_free_atom_eV": {"r²SCAN+rVV10": 1.82, "PBEsol": 1.89, "rev-vdW-DF2": 1.82, "HSE06+D3(BJ)": 1.83}, "in_r²SCAN+rVV10": {"each_atom's_nearest_in_the_slab_ang": ["Se 2.99, Se 2.99, Se 2.99"], "heights_over_the_clean_slab's_highest_atom_but_H_ang": [2.12], "largest_move_of_a_slab_atom_but_H_ang": 0.03, "bader_charge_e": 0.62, "atoms'_Hirshfeld_moments_muB": [0.0], "moment_of_the_cell_muB": 0.0, "work_function_eV": 4.11}}, "free_atom's_unpaired_electrons": {"r²SCAN+rVV10": 1.0, "PBEsol": 1.0, "rev-vdW-DF2": 1.0, "HSE06+D3(BJ)": 1.0, "r²SCAN+rVV10 in VASP": 1.0}, "clean_slab_in_r²SCAN+rVV10": {"band_edges_from_the_vacuum_on_a_3x3_mesh_through_Gamma_eV": [-5.95, -4.36]}, "notes_on_the_results": {"doubts": ["The program questioned the state or energy of the lone adatom in HSE06+D3(BJ) (dispersion_reference_change) and the flat cluster in HSE06+D3(BJ) (excitonic_instability)."]}, "run_times": ["relaxations with a learned potential, and not DFT, 5 runs (49 to 50 atoms): 1 to 10 s each on one shared H100.", "search for a cluster's structures on the learned potential PET-MAD-S v1.6.0, 2 runs (49 to 50 atoms): 65 to 222 s each on 8 vCPUs (AMD EPYC).", "search for a cluster's structures on the learned potential PET-OMat-S v1.0.0, 2 runs (49 to 50 atoms): 92 to 94 s each on 8 vCPUs (AMD EPYC, Intel Xeon).", "r²SCAN+rVV10 points of a first look at a cluster, in our DFT code, 5 runs (49 to 50 atoms): 12 to 19 s each on one H100.", "r²SCAN+rVV10 points of a first look at a cluster (first steps chosen on PET-MAD-S v1.6.0, corrected to them), in our DFT code, 2 runs (49 to 50 atoms): 18 to 22 s each on one H100.", "r²SCAN+rVV10 points of a first look at a cluster (first steps chosen on PET-OMat-S v1.0.0, corrected to them), in our DFT code, 4 runs (49 to 50 atoms): 18 to 22 s each on one H100.", "r²SCAN+rVV10 points that relax a cluster, in our DFT code, 4 runs (49 to 50 atoms): 11 to 14 s each on one H100.", "r²SCAN+rVV10 points that relax a cluster (first steps chosen on PET-OMat-S v1.0.0, corrected to them), in our DFT code, 3 runs (49 to 50 atoms): 22 to 38 s each on one H100.", "r²SCAN+rVV10 points that relax a cluster (first steps chosen on PET-MAD-S v1.6.0, corrected to them), in our DFT code (50 atoms): 36 s on one H100.", "r²SCAN+rVV10 points that relax a cluster, with the search for lower states (first steps chosen on PET-MAD-S v1.6.0, corrected to them), in our DFT code (50 atoms): 84 s on one H100.", "r²SCAN+rVV10 points that relax a cluster, with the search for lower states, in our DFT code, 3 runs (49 to 50 atoms): 40 to 168 s each on one H100.", "PBEsol points that relax a cluster, with the search for lower states (first steps chosen on PET-MAD-S v1.6.0, corrected to them), in our DFT code (50 atoms): 28 s on one H100.", "rev-vdW-DF2 points that relax a cluster, with the search for lower states (first steps chosen on PET-MAD-S v1.6.0, corrected to them), in our DFT code (50 atoms): 38 s on one H100.", "HSE06+D3(BJ) single point of a cluster on its slab, with the search for lower states, in our DFT code, 2 runs (49 to 50 atoms): 48 to 102 s each on one H100.", "r²SCAN+rVV10 single points of a cluster lifted off its slab, with the search for lower states, in our DFT code (2 atoms): 25 s on one H100.", "r²SCAN+rVV10 scan of a sheet's lattice constant in our DFT code (3 atoms): 21 s on 8 vCPUs (AMD EPYC).", "r²SCAN+rVV10 relaxation of a clean slab in our DFT code (48 atoms): 205 s on 16 vCPUs (AMD EPYC).", "test of whether clusters break a slab's bonds, on the learned potential PET-MAD-S v1.6.0 (52 atoms): 62 s on 4 vCPUs (Intel Xeon).", "test of whether clusters break a slab's bonds, on the learned potential PET-OMat-S v1.0.0 (52 atoms): 41 s on 4 vCPUs (Intel Xeon).", "r²SCAN+rVV10 points that relax a cluster, with the search for lower states (first steps chosen on PET-OMat-S v1.0.0, corrected to them), in our DFT code (49 atoms): 46 s on one H100.", "PBEsol scan of a sheet's lattice constant in our DFT code (3 atoms): 13 s on 8 vCPUs (AMD EPYC).", "PBEsol relaxation of a clean slab in our DFT code, 2 runs (48 atoms): 14 to 170 s each on 16 vCPUs (AMD EPYC, Intel Xeon).", "PBEsol points that relax a cluster, with the search for lower states (first steps chosen on PET-OMat-S v1.0.0, corrected to them), in our DFT code (49 atoms): 29 s on one H100.", "rev-vdW-DF2 scan of a sheet's lattice constant in our DFT code (3 atoms): 20 s on 8 vCPUs (AMD EPYC).", "rev-vdW-DF2 relaxation of a clean slab in our DFT code, 2 runs (48 atoms): 17 to 191 s each on 16 vCPUs (AMD EPYC, Intel Xeon).", "rev-vdW-DF2 points that relax a cluster, with the search for lower states (first steps chosen on PET-OMat-S v1.0.0, corrected to them), in our DFT code (49 atoms): 22 s on one H100.", "r²SCAN+rVV10 single point of a clean slab, with the search for lower states, in our DFT code (48 atoms): 186 s on 16 vCPUs (AMD EPYC).", "r²SCAN+rVV10 states of a free atom in our DFT code (1 atoms): 224 s on 8 vCPUs (AMD EPYC).", "r²SCAN+rVV10 single point of a clean slab, for its band edges, in our DFT code (48 atoms): 9 s on one H200.", "PBEsol single point of a clean slab, with the search for lower states, in our DFT code (48 atoms): 60 s on 16 vCPUs (AMD EPYC).", "PBEsol states of a free atom in our DFT code (1 atoms): 49 s on 8 vCPUs (AMD EPYC).", "rev-vdW-DF2 single point of a clean slab, with the search for lower states, in our DFT code (48 atoms): 66 s on 16 vCPUs (AMD EPYC).", "rev-vdW-DF2 states of a free atom in our DFT code (1 atoms): 131 s on 8 vCPUs (AMD EPYC).", "HSE06+D3(BJ) single point of a clean slab, with the search for lower states, in our DFT code (48 atoms): 43 s on one H200.", "HSE06+D3(BJ) states of a free atom in our DFT code (1 atoms): 73 s on 8 vCPUs (AMD EPYC).", "HSE06+D3(BJ) single point of a clean slab, for its band edges, in our DFT code (48 atoms): 16 s on one H200."]}